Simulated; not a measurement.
{"material": "amorphous Si₆₆Al₃₄ oxynitride with 7% N", "family": "silicate, aluminate and oxynitride glasses", "design": {"Al": 34, "Mg": 0, "Sr": 0, "La": 0, "Y": 0, "Sc": 0, "Ta": 0, "Ti": 0, "nitrogen": 7}, "nominal_atomic_percent": {"Si": 23.84, "Al": 12.28, "O": 59.4, "N": 4.47}, "method": "One small cell of this glass, which a learned potential quenched from the melt. r²SCAN in the DFT code relaxed the atoms without spin, in a cell whose volume the potential had set, and HSE06 was run on the result. A gap lies between a cell's highest filled and lowest empty levels at Γ, so tail and defect states count. The formation energy is from the elements' crystals and O₂ and N₂ molecules, with no correction. The quench is many orders of magnitude faster than any real melt's, and the glass has no hydrogen or pores, so a deposited film may be denser or lighter. This composition may crystallise, unmix or lose nitrogen when it is really melted.", "check_against_measurements": "None of these values has been checked against measurements.", "atoms_in_the_cell": {"Al": 9, "N": 3, "O": 47, "Si": 19}, "shows_crystalline_order": false, "formation_energy_ev_per_atom": -2.828, "r2scan_gap_ev": 4.315, "hse06_gap_ev": 5.321, "relaxation": {"converged": true, "steps": 12, "energy_change_ev": -0.086, "largest_force_left_ev_per_angstrom": 0.01}, "structure_from_the_learned_potential": {"cubic_cell_side_angstrom": 10.236, "positions_angstrom": {"Al": [[3.876, 0.595, 2.599], [7.959, 7.197, 5.33], [1.744, 1.716, 4.587], [9.918, 3.076, 6.214], [4.837, 9.683, 0.321], [4.884, 4.365, 9.53], [8.311, 3.376, 8.584], [9.769, 1.704, 0.586], [5.581, 8.764, 3.617]], "N": [[3.488, 3.16, 9.75], [3.974, 8.479, 4.419], [0.267, 9.687, 7.563]], "O": [[6.941, 3.431, 7.499], [6.502, 7.761, 8.016], [0.827, 6.688, 7.704], [4.123, 8.226, 10.002], [6.668, 2.766, 2.283], [5.899, 10.083, 9.29], [8.736, 6.451, 4.034], [9.318, 2.07, 7.637], [9.178, 0.537, 9.712], [9.66, 7.982, 9.416], [10.184, 1.979, 4.804], [3.631, 7.258, 2.109], [4.895, 1.457, 3.694], [2.696, 8.963, 6.843], [7.777, 10.114, 7.526], [2.285, 3.231, 4.062], [5.254, 5.298, 8.175], [6.167, 3.456, 4.887], [0.502, 9.311, 1.388], [1.7, 7.295, 0.312], [6.313, 4.282, 0.215], [2.688, 5.843, 4.011], [8.622, 3.999, 5.568], [8.462, 2.968, 0.121], [0.911, 4.096, 6.89], [8.234, 4.826, 2.01], [9.689, 6.894, 1.598], [7.608, 1.305, 4.199], [0.341, 4.884, 3.2], [3.64, 5.613, 0.011], [1.225, 4.775, 9.499], [9.427, 1.722, 2.269], [8.927, 7.683, 6.668], [6.875, 8.287, 4.539], [1.488, 8.111, 3.495], [9.833, 9.937, 3.808], [2.105, 0.46, 3.233], [2.316, 4.384, 1.743], [9.161, 4.865, 8.398], [6.805, 5.829, 6.153], [5.173, 9.591, 2.111], [4.45, 7.072, 6.56], [2.034, 1.145, 6.165], [2.555, 0.659, 8.681], [3.623, 0.757, 0.808], [5.262, 9.607, 6.678], [1.238, 2.005, 0.331]], "Si": [[9.188, 0.439, 8.124], [2.949, 7.387, 3.593], [7.412, 3.722, 1.212], [5.737, 6.502, 7.313], [0.493, 5.126, 8.075], [10.034, 7.974, 7.78], [7.11, 4.129, 6.045], [2.473, 4.362, 0.159], [1.915, 4.574, 3.299], [9.317, 5.783, 2.739], [9.158, 1.199, 3.741], [4.085, 8.587, 6.131], [6.307, 2.252, 3.785], [0.216, 7.877, 0.586], [1.873, 0.041, 7.318], [3.272, 7.141, 0.531], [0.902, 9.499, 2.959], [2.696, 1.669, 9.945], [6.355, 9.41, 7.901]]}}, "structure_relaxed_by_dft": {"cubic_cell_side_angstrom": 10.236, "positions_angstrom": {"Al": [[3.88, 0.571, 2.591], [7.952, 7.202, 5.335], [1.753, 1.714, 4.58], [9.909, 3.103, 6.194], [4.871, 9.673, 0.31], [4.895, 4.379, 9.556], [8.3, 3.397, 8.582], [9.765, 1.702, 0.576], [5.567, 8.749, 3.63]], "N": [[3.495, 3.166, 9.798], [3.954, 8.49, 4.428], [0.265, 9.682, 7.569]], "O": [[6.914, 3.416, 7.519], [6.499, 7.785, 8.005], [0.832, 6.698, 7.675], [4.203, 8.195, 10.001], [6.661, 2.751, 2.283], [5.923, 10.119, 9.285], [8.725, 6.525, 3.992], [9.321, 2.083, 7.625], [9.157, 0.546, 9.697], [9.647, 7.96, 9.422], [10.195, 2.007, 4.779], [3.587, 7.306, 2.113], [4.904, 1.434, 3.69], [2.7, 8.951, 6.873], [7.783, 10.123, 7.504], [2.337, 3.199, 3.993], [5.253, 5.324, 8.206], [6.137, 3.445, 4.9], [0.481, 9.271, 1.405], [1.738, 7.352, 0.229], [6.328, 4.3, 0.238], [2.693, 5.835, 4.007], [8.582, 3.985, 5.565], [8.469, 2.978, 0.115], [0.926, 4.112, 6.828], [8.254, 4.792, 2.057], [9.807, 6.792, 1.591], [7.61, 1.315, 4.209], [0.312, 4.844, 3.346], [3.647, 5.615, 0.044], [1.25, 4.769, 9.436], [9.419, 1.721, 2.262], [8.9, 7.671, 6.696], [6.85, 8.305, 4.576], [1.454, 8.092, 3.538], [9.826, 9.945, 3.823], [2.106, 0.439, 3.22], [2.196, 4.463, 1.722], [9.179, 4.853, 8.339], [6.799, 5.819, 6.169], [5.19, 9.574, 2.111], [4.462, 7.076, 6.551], [2.03, 1.123, 6.146], [2.556, 0.686, 8.663], [3.623, 0.729, 0.801], [5.244, 9.625, 6.694], [1.24, 1.995, 0.336]], "Si": [[9.187, 0.456, 8.106], [2.925, 7.387, 3.605], [7.426, 3.717, 1.225], [5.744, 6.511, 7.327], [0.507, 5.129, 8.018], [10.03, 7.966, 7.783], [7.081, 4.113, 6.067], [2.462, 4.384, 0.151], [1.897, 4.575, 3.311], [9.34, 5.761, 2.77], [9.158, 1.211, 3.739], [4.09, 8.59, 6.151], [6.305, 2.259, 3.793], [0.236, 7.838, 0.572], [1.872, 0.032, 7.318], [3.295, 7.156, 0.523], [0.88, 9.475, 2.967], [2.692, 1.67, 9.943], [6.363, 9.429, 7.894]]}}, "run_times": ["a learned potential's quench at 7 K/ps in LAMMPS, 4 melts to a run, 4 runs (399 to 401 atoms): 3,294 to 3,884 s each on 4 vCPUs (AMD EPYC).", "a learned potential's quench of 6 small cells in LAMMPS (80 atoms): 211 s on 4 vCPUs (AMD EPYC).", "r²SCAN relaxation, 6 runs (78 to 80 atoms): 16 to 44 s each on 16 vCPUs (AMD EPYC, Intel Xeon).", "r²SCAN single point, 6 runs (78 to 80 atoms): 7 to 13 s each on 16 vCPUs (AMD EPYC, Intel Xeon).", "HSE06 single point, 6 runs (78 to 80 atoms): 12 to 37 s each on 16 vCPUs (AMD EPYC, Intel Xeon)."]}